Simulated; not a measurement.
{"formula": "As10Te3", "space_group": "R-3m", "property": "electron–phonon coupling and superconductivity", "method": {"name": "An attempt at harmonic phonons and their coupling to the electrons by linear response in r²SCAN, without spin–orbit coupling", "program": "dft", "known_error": "In our tests, several metals that have been made had an imaginary phonon in PBEsol, and of the 48 that didn't, three had one in r²SCAN."}, "notes": ["The second relaxation and the linear response have no dispersion forces."], "values": {"electron_phonon_coupling_lambda": null, "superconducting_temperature_K": null}, "structure": {"cell": {"a": 3.863, "c": 72.731}, "sites": [["As", "6c", 0, 0, 0.0876], ["As", "6c", 0, 0, 0.1517], ["As", "6c", 0, 0, 0.2285], ["As", "6c", 0, 0, 0.3069], ["As", "6c", 0, 0, 0.468], ["Te", "3a", 0, 0, 0], ["Te", "6c", 0, 0, 0.3825]], "relaxed_in": "r²SCAN+rVV10", "starting_structure": "a guess, made by putting other elements into another crystal's structure, and relaxing or resizing it with learned potentials"}, "ground_state": {"method": "r²SCAN+rVV10", "program": "dft", "energy_above_hull_meV_per_atom": 42, "magnetic_order": "none"}, "notes_on_the_results": {"notes": ["No value is given. In r²SCAN it has an imaginary harmonic phonon, of 7.1i meV at q = (0.25, 0.25, 0) in the reciprocal axes of the cell that is given. The crystal may distort, or be held by its atoms' own motion, or the functional may be wrong. In that phonon, As has 61% of the atoms' mean square displacement and Te 39%. That displacement is 67% along c and 33% in the plane of a and b. Of the mean square motion between As and its nearest neighbours (As and Te), 54% is along the bonds and the rest across them. For the linear response, the crystal was first relaxed again in r²SCAN, where its volume is 4.6% larger, its cell's proportions change by 5% and its atoms move by up to 0.15 Å."]}, "run_times": {"this_property": ["r²SCAN single point (13 atoms, 49 k-points): 30 s on 4 vCPUs (Intel Xeon).", "r²SCAN relaxation, 2 runs (13 atoms): 21 s (361 k-points, 2 steps) and 24 s (169 k-points, 8 steps) on 16 vCPUs (Intel Xeon).", "r²SCAN DFPT electron–phonon coupling with its ground state, Boltzmann resistivity and Eliashberg equations, stopped early after an imaginary phonon (13 atoms, 128 k-points, 16-point q-mesh): 4.1 min on 60 vCPUs (Intel Xeon).", "Together these used 4.3 vCPU-hours."]}}